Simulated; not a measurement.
{"reaction": "RuF5 + SiH2Cl2 → Ru(SiHCl2)F4 + HF", "what": "Silylation in the gas: the SiHCl2 of SiH2Cl2 takes the place of F on Ru, and that leaves with its H.", "about": "One reaction of two uncharged molecules in the gas. The first is a precursor for atomic layer or chemical vapour deposition, a fragment of one or the product of its earlier exchanges, and the other a co-reactant, etchant, by-product or radical that it may meet. Such reactions run where doses overlap, and are only analogues of those on a surface. The reaction was listed by rule, so the same pair may react faster in another way, and its molecules may never have been made. Each is taken as a monomer, though some, such as BH3 and many of Al's, dimerise. Formulas show which atoms are joined, and no multiple bonds.", "method": {"program": "PySCF 2.15.1, in Gaussian basis sets with density fitting. Elements beyond Kr have scalar-relativistic core potentials, and lighter ones no relativity.", "search": "The learned potential OrbMol-v2 searched each molecule's shapes, conformers and spins. It sought the path from random guesses with the bonds half made, and by drawing the free molecules together, and followed each saddle down on both sides. Isomers of one complex are taken to interconvert freely.", "structures": "The lowest few forms of each molecule and the lowest path's saddles were relaxed in ωB97X-D3(BJ), in def2-TZVP with def2-SVP on C and H. So were that path's intermediates, and the reactants' complex and the deepest one where the potential binds them by over 34 kJ/mol, in one whole spin. That functional also gave the harmonic vibrations (by finite differences), the dipoles, the Mayer bond orders and the Hirshfeld charges, whose free atoms are spherical, spin-restricted Hartree–Fock ones.", "energies": "Single points on those structures in def2-TZVPD, with no counterpoise correction. ωB97M-V is the main method, and each molecule has the spin that is lowest in it. Open shells are unrestricted, and so is a singlet saddle, pair's complex or molecule with a partly filled d shell, where ωB97X-D3(BJ) finds that lower. Those states were tested for stability only in that functional, from which the others start. The d⁰ molecules of Cr, Ru and Os were tested too, unless a doubt says otherwise, but are taken as open shells only where all four functionals prefer that by 8 kJ/mol or more, since exact exchange favours it. Other singlet molecules are restricted and untested. r²SCAN has no exact exchange, and usually puts barriers too low. Spin–orbit coupling is left out, but for the levels of free O, OH and halogen atoms, which are from separate first-order PBE0 runs in our DFT code.", "CCSD(T)": "On restricted Hartree–Fock orbitals with a frozen core, in def2-TZVPP, plus MP2's change on going to def2-QZVPP. It isn't extrapolated to a complete basis. Transition metals' outer s and p shells, and the d shells of Ga to Br and In to I, are correlated in these valence bases with no counterpoise correction, which overbinds their saddles and complexes (by up to 26 kJ/mol, or 39%, in a few tests in MP2).", "thermal_terms": "Ideal gases at 1 bar, of rigid rotors with unscaled harmonic vibrations, each in one conformer. The entropy of modes under about 100 cm⁻¹ is damped by Grimme's formula. All the methods share these terms."}, "known_errors": ["Against measurements on small molecules, ωB97M-V missed three of our five marks. Its reaction enthalpies are off by 7 kJ/mol on average (8%) in 27 cases with no transition metal, which passed, and by 20 (24%) in 14 with one, which missed. Its 16 rates of abstraction are off threefold on average, which passed. Its 12 other rates are off twentyfold, and their changes between like cases by 106%, which missed. The worst are its only two of transition metals: Ti(NMe2)4 with NH3 is ten million times too slow, for no known reason, and Fe(CO)4 with H2, which changes spin, 20,000 times too fast. Its 20 activation energies are off by 7 kJ/mol (42%), which missed. In that order CCSD(T), which lacks that Ti case, is off by 6%, 16%, elevenfold, eightfold and 21%. Four more cases have no calculated rate. Nearly all the rates are of silanes and germanes, and none is of Mo, W, Ru, Rh or Ir, nor of an exchange between centres, a silylation, an addition to an oxo or a transfer of O.", "In 47 random cases with a rate, most of them small, a separate search from other random starts gave one over ten times higher in 1 (2%), by 300,000 times, and over ten times lower in 2.", "DFT refines only the potential's lowest saddle for a stage, unless that fails. "], "molecules": {"RuF5": {"spin": "quartet", "reacting_bonds": ["Ru–F 1.83 Å, order 0.89"], "charges_e": ["Ru +1.02"], "dipole_D": 0.68, "symmetry_number": 4}, "SiH2Cl2": {"spin": "singlet", "reacting_bonds": ["H–Si 1.47 Å, order 0.94"], "dipole_D": 1.23, "symmetry_number": 2}, "Ru(SiHCl2)F4": {"spin": "quartet", "reacting_bonds": ["Ru–Si 2.43 Å, order 0.79"], "charges_e": ["Ru +0.74"], "dipole_D": 2.52, "symmetry_number": 1}, "HF": {"spin": "singlet", "reacting_bonds": ["H–F 0.93 Å, order 0.97"], "dipole_D": 1.9, "symmetry_number": 1}}, "reaction_enthalpy_at_298_K_kJ_mol": {"ωB97M-V": -177.6, "PW6B95-D3(BJ)": -168.5, "PBE0-D3(BJ)": -164.4, "r²SCAN-D4": -128.8, "CCSD(T)": -181.9, "range": "53.1 kJ/mol, 32% of their mean size", "signs": "agree"}, "of_which_zero_point_kJ_mol": -2.1, "reaction_entropy_at_298_K_J_mol_K": -7.5, "ωB97M-V_reaction_free_energy_at_1_bar_kJ_mol": {"100 °C": -173.9, "200 °C": -171.9, "300 °C": -170.0, "400 °C": -167.9}, "paths": [{"whole_spin": "quartet", "tries": 240, "path": "None was found, which doesn't show that the reaction is slow.", "lowest_complexes_found": [{"what": "the reactants' complex", "enthalpy_over_the_free_reactants_at_298_K_kJ_mol": {"ωB97M-V": -85.7, "PW6B95-D3(BJ)": -83.8, "PBE0-D3(BJ)": -81.3, "r²SCAN-D4": -88.2, "range": "6.9 kJ/mol, 8% of their mean size", "signs": "agree"}, "entropy_at_298_K_J_mol_K": -158.2, "parting": ["Ru–F 1.86 Å, order 0.76", "H–Si 1.46 Å, order 0.95"], "forming": ["Ru–Si 3.51 Å, order 0.00", "H–F 2.61 Å, order 0.00"], "other_bonds_between_the_two": ["Ru–Cl 2.48 Å, order 0.55"], "charge_on_the_first_reactants_atoms_e": -0.22, "spin_on_them": 3.0}]}], "doubts": ["Some of these results are doubtful; see the notes after them."], "notes_on_the_results": {"doubts": ["In ωB97X-D3(BJ) Ru(SiHCl2)F4 has a quartet form at least 141 kJ/mol lower, in which a new Si–F bond has formed and a ligand has left the Ru, so it may not last."]}, "run_times": ["search over shapes, conformers and spins, with the learned potential OrbMol-v2, 4 runs (2 to 9 atoms): 12 to 53 s each on 4 vCPUs (AMD EPYC, Intel Xeon).", "ωB97X-D3(BJ) relaxations and vibrations, and single points in four functionals, in PySCF (6 atoms): 4,537 s on 16 vCPUs (AMD EPYC).", "ωB97X-D3(BJ) relaxations and vibrations, and single points in four functionals, in PySCF, 2 runs (2 to 5 atoms): 10 to 66 s each on 4 vCPUs (AMD EPYC).", "ωB97X-D3(BJ) relaxations and vibrations, and single points in four functionals, in PySCF (9 atoms): 1,689 s on 8 vCPUs (AMD EPYC).", "search for a reaction's path, with the learned potential OrbMol-v2, 2 runs (11 atoms): 356 to 695 s each on 16 vCPUs (AMD EPYC).", "ωB97X-D3(BJ) relaxation of a complex, its vibrations, and single points in four functionals, in PySCF (11 atoms): 1,526 s on 16 vCPUs (AMD EPYC).", "CCSD(T) in a triple-zeta basis, and MP2 in that and a quadruple-zeta one, in PySCF (6 atoms): 1,750 s on 16 vCPUs (AMD EPYC).", "CCSD(T) in a triple-zeta basis, and MP2 in that and a quadruple-zeta one, in PySCF, 2 runs (2 to 5 atoms): 4 to 63 s each on 4 vCPUs (AMD EPYC).", "CCSD(T) in a triple-zeta basis, and MP2 in that and a quadruple-zeta one, in PySCF (9 atoms): 7,823 s on 32 vCPUs (AMD EPYC)."]}